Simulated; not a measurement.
{"formula": "Ca2Cu2ZrS5", "space_group": "C2/m", "property": "orbital make-up of the electronic states", "method": {"name": "r²SCAN, with Löwdin's projections of the states", "program": "our DFT code", "known_error": "In our tests on 61 crystals, our DFT code and VASP agreed within 0.05 eV on a centre and 1 point on a share nine times in ten, but another choice of orbitals often changes a share by 10 to 60% of itself, and typically moves a centre by 0.1 eV, or by 0.3 for an early metal's d and 0.7 for a metal's p."}, "notes": ["Our DFT code projects the states on free atoms' orbitals, made orthogonal by Löwdin's method, and our own script averages over energy, so counts and shares are approximate.", "A shell's centre is the mean energy of the middle 80% of its filled states, over all its element's atoms, and its marks are the means around their 10% and 90% points. Its count includes its share of the bonds, so a formally empty shell has one too.", "Energies are from the valence-band top, and states are counted down to −12 eV, or −17 for Zr 4d and S 3p. A shell may have gaps between its marks, so its centre is a mean and needn't be a level. Weight in a distant band can pull a mark far out, and the centre too.", "The shares of the highest filled and the lowest empty state are means over any states that are degenerate with them. Those within 0.3 eV can differ, since a flatter band nearby can outweigh that state.", "The rest of the states lies in shells that aren't named, such as most elements' outer s, or in no orbital, as between the atoms. Most metals' empty p shells aren't projected on, so their neighbours' counts and shares take in part of that weight.", "The empty d shell of Ca is projected on for the shares, and not for the counts.", "The d shell of Ca is wide enough to take in part of the neighbours' states, so its weight in the filled states can be too high.", "The remaining notes are on the crystal's structure and ground state.", "r²SCAN puts Cu's and Ag's filled d levels too high, so such a compound's gap is typically 0.6 to 1.1 eV too narrow, and can close."], "values": {"filled_shells": {"Cu 3d": {"electrons_per_atom": 9.7, "centre_eV": -2.3, "lower_mark_eV": -4.1, "upper_mark_eV": -0.9}, "Zr 4d": {"electrons_per_atom": 2.7, "centre_eV": null, "lower_mark_eV": null, "upper_mark_eV": -1.4}, "S 3p": {"electrons_per_atom": 5.0, "centre_eV": -3.52, "lower_mark_eV": -5.3, "upper_mark_eV": -1.0}}, "shares_within_0.3_eV_of_the_valence_band_top_percent": {"S 3p": 53, "Cu 3d": 40, "Ca 3d": 3, "Zr 4d": 2, "the rest": 2}, "shares_within_0.3_eV_of_the_conduction_band_bottom_percent": {"Zr 4d": 68, "S 3p": 15, "Cu 3d": 6, "Ca 3d": 4, "the rest": 8}, "shares_of_the_highest_filled_state_percent": {"S 3p": 58, "Cu 3d": 39, "Ca 3d": 2, "the rest": 1}, "shares_of_the_lowest_empty_state_percent": {"Zr 4d": 67, "S 3p": 11, "Ca 3d": 7, "Cu 3d": 6, "the rest": 10}}, "structure": {"cell": {"a": 12.559, "b": 3.772, "c": 9.126, "beta": 116.22}, "sites": [["Ca", "4i", 0.1669, 0, 0.7043], ["Cu", "4i", 0.4376, 0, 0.7042], ["Zr", "2a", 0, 0, 0], ["S", "2d", 0, 0.5, 0.5], ["S", "4i", 0.1658, 0, 0.2961], ["S", "4i", 0.3827, 0, 0.0649]], "relaxed_in": "r²SCAN", "starting_structure": "a guess, made by putting other elements into a structure that a learned potential had relaxed, and scaling its cell"}, "ground_state": {"method": "r²SCAN", "program": "our DFT code", "energy_above_hull_meV_per_atom": 11, "magnetic_order": "none"}, "notes_on_the_results": {"notes": ["Part of Zr 4d lies far down, among the s bands, which pull its lower mark down to −10.6 eV, and can pull its centre too, which comes out at −4.22 eV, so neither is given as a value."]}, "run_times": {"this_property": ["Our DFT code, r²SCAN single point with density of states, 2 runs (10 atoms, 9×9×9 k-mesh, 16×16×16 k-mesh for the density of states): 71 to 85 s each on 16 vCPUs (AMD EPYC).", "Of these, the runs added for the analysis of the shells (methods run: r²SCAN) used 23 vCPU-minutes.", "Of these, the runs added for the analysis of the band edges (methods run: r²SCAN) used 19 vCPU-minutes.", "A calculation may also rest on runs that weren't added for it."]}}